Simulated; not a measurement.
{"series": "Reactions with Si2H6 in the gas: exchange of ligands, by its Si–H, at a precursor's CH3O", "what_changes": "the precursor, which may be a fragment of one or the product of its earlier exchanges, and may never have been made", "about": "These values are gathered from the members' own records, and the series may have further members that aren't given here. A pair of members is compared in the methods that have both. The methods disagree on it if two put it in opposite orders, each by more than any stated margin, and it's otherwise too close to tell if one is within that margin. Signs are counted likewise. A percentage is null where the mean size is within the margin. Agreement between methods doesn't show that they're right.", "quantities": [{"quantity": "the reaction's enthalpy at 298 K, in kJ/mol", "methods_and_checks": ["Single points in def2-TZVPD in PySCF, on ωB97X-D3(BJ) structures (or in a few cases ωB97X-V's) that the learned potential OrbMol-v2 proposed, with harmonic thermal terms. Each is one reaction of free molecules in the gas, which was listed by rule, and the pair may react faster in another way. Against measurements on small molecules, ωB97M-V missed three of our five marks. Its reaction enthalpies are off by 7 kJ/mol on average (8%) in 27 cases with no transition metal, which passed, and by 20 (24%) in 14 with one, which missed. Its 16 rates of abstraction are off threefold on average, which passed. Its 12 other rates are off twentyfold, and their changes between like cases by 106%, which missed. The worst are its only two of transition metals: Ti(NMe2)4 with NH3 is ten million times too slow, for no known reason, and Fe(CO)4 with H2, which changes spin, 20,000 times too fast. Its 20 activation energies are off by 7 kJ/mol (42%), which missed. In that order CCSD(T), which lacks that Ti case, is off by 6%, 16%, elevenfold, eightfold and 21%. Four more cases have no calculated rate. Nearly all the rates are of silanes and germanes, and none is of Mo, W, Ru, Rh or Ir, nor of an exchange between centres, a silylation, an addition to an oxo or a transfer of O."], "members": [{"member": "Hf(CH3O)4 + Si2H6 → HfH(CH3O)3 + CH3OSiH2SiH3", "ωB97M-V": 77.0, "PW6B95-D3(BJ)": 82.9, "PBE0-D3(BJ)": 82.7, "r²SCAN-D4": 84.5}, {"member": "Nb(CH3O)5 + Si2H6 → NbH(CH3O)4 + CH3OSiH2SiH3", "ωB97M-V": 35.5, "PW6B95-D3(BJ)": 39.4, "PBE0-D3(BJ)": 39.2, "r²SCAN-D4": 47.2}, {"member": "Si(OCH3)4 + Si2H6 → SiH(OCH3)3 + CH3OSiH2SiH3", "ωB97M-V": 43.0, "PW6B95-D3(BJ)": 41.4, "PBE0-D3(BJ)": 42.2, "r²SCAN-D4": 44.5}, {"member": "Ta(CH3O)5 + Si2H6 → TaH(CH3O)4 + CH3OSiH2SiH3", "ωB97M-V": 47.7, "PW6B95-D3(BJ)": 50.0, "PBE0-D3(BJ)": 49.4, "r²SCAN-D4": 55.0}], "agreement": {"margin": 4.0, "all methods": {"on_each_member's_sign": {"agree": 4, "disagree": 0}, "on_each_pair's_order": {"agree": 5, "disagree": 0, "too_close_to_tell": 1}}, "PW6B95-D3(BJ) against ωB97M-V": {"on_each_member's_sign": {"agree": 4, "disagree": 0}, "on_each_pair's_order": {"agree": 5, "disagree": 0, "too_close_to_tell": 1}, "mean_difference": 2.62, "mean_absolute_difference_as_percent_of_the_mean_size": 6.7, "mean_absolute_difference_in_changes_between_members_as_percent_of_their_mean_size": 18.7}, "PBE0-D3(BJ) against ωB97M-V": {"on_each_member's_sign": {"agree": 4, "disagree": 0}, "on_each_pair's_order": {"agree": 5, "disagree": 0, "too_close_to_tell": 1}, "mean_difference": 2.58, "mean_absolute_difference_as_percent_of_the_mean_size": 5.9, "mean_absolute_difference_in_changes_between_members_as_percent_of_their_mean_size": 16.6}, "r²SCAN-D4 against ωB97M-V": {"on_each_member's_sign": {"agree": 4, "disagree": 0}, "on_each_pair's_order": {"agree": 5, "disagree": 0, "too_close_to_tell": 1}, "mean_difference": 7.0, "mean_absolute_difference_as_percent_of_the_mean_size": 13.8, "mean_absolute_difference_in_changes_between_members_as_percent_of_their_mean_size": 23.8}}}, {"quantity": "the enthalpy of the fastest path's highest saddle over the free reactants at 298 K, in kJ/mol", "methods_and_checks": ["Single points in def2-TZVPD in PySCF, on ωB97X-D3(BJ) structures (or in a few cases ωB97X-V's) that the learned potential OrbMol-v2 proposed, with harmonic thermal terms. Each is one reaction of free molecules in the gas, which was listed by rule, and the pair may react faster in another way. Against measurements on small molecules, ωB97M-V missed three of our five marks. Its reaction enthalpies are off by 7 kJ/mol on average (8%) in 27 cases with no transition metal, which passed, and by 20 (24%) in 14 with one, which missed. Its 16 rates of abstraction are off threefold on average, which passed. Its 12 other rates are off twentyfold, and their changes between like cases by 106%, which missed. The worst are its only two of transition metals: Ti(NMe2)4 with NH3 is ten million times too slow, for no known reason, and Fe(CO)4 with H2, which changes spin, 20,000 times too fast. Its 20 activation energies are off by 7 kJ/mol (42%), which missed. In that order CCSD(T), which lacks that Ti case, is off by 6%, 16%, elevenfold, eightfold and 21%. Four more cases have no calculated rate. Nearly all the rates are of silanes and germanes, and none is of Mo, W, Ru, Rh or Ir, nor of an exchange between centres, a silylation, an addition to an oxo or a transfer of O."], "members": [{"member": "Hf(CH3O)4 + Si2H6 → HfH(CH3O)3 + CH3OSiH2SiH3", "ωB97M-V": 32.2, "PW6B95-D3(BJ)": 29.3, "PBE0-D3(BJ)": 29.9, "r²SCAN-D4": 31.4}, {"member": "Nb(CH3O)5 + Si2H6 → NbH(CH3O)4 + CH3OSiH2SiH3", "ωB97M-V": 23.4, "PW6B95-D3(BJ)": 18.3, "PBE0-D3(BJ)": 20.8, "r²SCAN-D4": 24.9}, {"member": "Si(OCH3)4 + Si2H6 → SiH(OCH3)3 + CH3OSiH2SiH3", "ωB97M-V": 106.4, "PW6B95-D3(BJ)": 97.1, "PBE0-D3(BJ)": 99.7, "r²SCAN-D4": 102.9}, {"member": "Ta(CH3O)5 + Si2H6 → TaH(CH3O)4 + CH3OSiH2SiH3", "ωB97M-V": 25.3, "PW6B95-D3(BJ)": 20.9, "PBE0-D3(BJ)": 21.1, "r²SCAN-D4": 24.2}], "agreement": {"margin": 4.0, "all methods": {"on_each_member's_sign": {"agree": 4, "disagree": 0}, "on_each_pair's_order": {"agree": 5, "disagree": 0, "too_close_to_tell": 1}}, "PW6B95-D3(BJ) against ωB97M-V": {"on_each_member's_sign": {"agree": 4, "disagree": 0}, "on_each_pair's_order": {"agree": 5, "disagree": 0, "too_close_to_tell": 1}, "mean_difference": -5.43, "mean_absolute_difference_as_percent_of_the_mean_size": 11.6, "mean_absolute_difference_in_changes_between_members_as_percent_of_their_mean_size": 7.8}, "PBE0-D3(BJ) against ωB97M-V": {"on_each_member's_sign": {"agree": 4, "disagree": 0}, "on_each_pair's_order": {"agree": 5, "disagree": 0, "too_close_to_tell": 1}, "mean_difference": -3.95, "mean_absolute_difference_as_percent_of_the_mean_size": 8.4, "mean_absolute_difference_in_changes_between_members_as_percent_of_their_mean_size": 5.8}, "r²SCAN-D4 against ωB97M-V": {"on_each_member's_sign": {"agree": 4, "disagree": 0}, "on_each_pair's_order": {"agree": 5, "disagree": 0, "too_close_to_tell": 1}, "mean_difference": -0.975, "mean_absolute_difference_as_percent_of_the_mean_size": 3.7, "mean_absolute_difference_in_changes_between_members_as_percent_of_their_mean_size": 6.0}}}]}